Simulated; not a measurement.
{"series": "Paramagnetic pairs with an interstitial Cu in α-Al₂O₃, at the charge -1", "what_changes": "its partner (a small v is a vacancy)", "about": "These values are gathered from the members' own records, and the series may have further members that aren't given here. A pair of members is compared in the methods that have both. The methods disagree on it if two put it in opposite orders, each by more than any stated margin, and it's otherwise too close to tell if one is within that margin. Signs are counted likewise. A percentage is null where the mean size is within the margin. Agreement between methods doesn't show that they're right.", "quantities": [{"quantity": "the principal hyperfine coupling of ²⁷Al, for the shell and along the axis where it's largest in HSE06, in MHz", "methods_and_checks": ["These are calculated by DFT in VASP, in HSE06, a dielectric-dependent PBE0, r²SCAN and PBEsol, all at HSE06's static structure, with no spin–orbit coupling. Even in the hybrids, a small isotropic part can be off by tens of per cent or more for that reason, as each record's tests on radicals show. Each cell has one k-point. For the same spin density a coupling goes as 1/S. Against measured couplings, HSE06's median error in size was 7% for nuclei other than transition-metal guests' own, which passed our check, and 39% for those, which missed it: d³ and d⁵ ions were too small, and the d⁷ and d⁸ ions of Co, Ni and Cu too large."], "members": [{"member": "Ca_Al, S = 1/2", "note": "the PAW file's error in its metal's a is large; never the lowest charge", "HSE06": 1264.0, "DD-PBE0": 1333.0, "r²SCAN": 1148.0, "PBEsol": 905.0}, {"member": "Mg_Al, S = 1/2", "note": "never the lowest charge", "HSE06": 1315.0, "DD-PBE0": 1388.0, "r²SCAN": 1192.0, "PBEsol": 946.0}, {"member": "N_O, S = 1/2", "note": "never the lowest charge", "HSE06": 1182.0, "DD-PBE0": 1245.0, "r²SCAN": 1060.0, "PBEsol": 874.0}], "agreement": {"margin": 1.0, "all methods": {"on_each_member's_sign": {"agree": 3, "disagree": 0}, "on_each_pair's_order": {"agree": 3, "disagree": 0}}, "DD-PBE0 against HSE06": {"on_each_member's_sign": {"agree": 3, "disagree": 0}, "on_each_pair's_order": {"agree": 3, "disagree": 0}, "mean_difference": 68.3, "mean_absolute_difference_as_percent_of_the_mean_size": 5.5, "mean_absolute_difference_in_changes_between_members_as_percent_of_their_mean_size": 7.5}, "r²SCAN against HSE06": {"on_each_member's_sign": {"agree": 3, "disagree": 0}, "on_each_pair's_order": {"agree": 3, "disagree": 0}, "mean_difference": -120.0, "mean_absolute_difference_as_percent_of_the_mean_size": 9.6, "mean_absolute_difference_in_changes_between_members_as_percent_of_their_mean_size": 5.3}, "PBEsol against HSE06": {"on_each_member's_sign": {"agree": 3, "disagree": 0}, "on_each_pair's_order": {"agree": 3, "disagree": 0}, "mean_difference": -345.0, "mean_absolute_difference_as_percent_of_the_mean_size": 27.5, "mean_absolute_difference_in_changes_between_members_as_percent_of_their_mean_size": 45.9}}}, {"quantity": "the principal hyperfine coupling of ¹⁷O, for the shell and along the axis where it's largest in HSE06, in MHz", "methods_and_checks": ["These are calculated by DFT in VASP, in HSE06, a dielectric-dependent PBE0, r²SCAN and PBEsol, all at HSE06's static structure, with no spin–orbit coupling. Even in the hybrids, a small isotropic part can be off by tens of per cent or more for that reason, as each record's tests on radicals show. Each cell has one k-point. For the same spin density a coupling goes as 1/S. Against measured couplings, HSE06's median error in size was 7% for nuclei other than transition-metal guests' own, which passed our check, and 39% for those, which missed it: d³ and d⁵ ions were too small, and the d⁷ and d⁸ ions of Co, Ni and Cu too large."], "members": [{"member": "Ca_Al, S = 1/2", "note": "the PAW file's error in its metal's a is large; never the lowest charge", "HSE06": -194.0, "DD-PBE0": -195.0, "r²SCAN": -195.0, "PBEsol": -175.0}, {"member": "Mg_Al, S = 1/2", "note": "never the lowest charge", "HSE06": -204.0, "DD-PBE0": -206.0, "r²SCAN": -205.0, "PBEsol": -182.0}, {"member": "N_O, S = 1/2", "note": "never the lowest charge", "HSE06": -205.0, "DD-PBE0": -209.0, "r²SCAN": -206.0, "PBEsol": -178.0}], "agreement": {"margin": 1.0, "all methods": {"on_each_member's_sign": {"agree": 3, "disagree": 0}, "on_each_pair's_order": {"agree": 2, "disagree": 1}}, "DD-PBE0 against HSE06": {"on_each_member's_sign": {"agree": 3, "disagree": 0}, "on_each_pair's_order": {"agree": 2, "disagree": 0, "too_close_to_tell": 1}, "mean_difference": -2.33, "mean_absolute_difference_as_percent_of_the_mean_size": 1.2, "mean_absolute_difference_in_changes_between_members_as_percent_of_their_mean_size": 27.3}, "r²SCAN against HSE06": {"on_each_member's_sign": {"agree": 3, "disagree": 0}, "on_each_pair's_order": {"agree": 2, "disagree": 0, "too_close_to_tell": 1}, "mean_difference": -1.0, "mean_absolute_difference_as_percent_of_the_mean_size": 0.5, "mean_absolute_difference_in_changes_between_members_as_percent_of_their_mean_size": 0.0}, "PBEsol against HSE06": {"on_each_member's_sign": {"agree": 3, "disagree": 0}, "on_each_pair's_order": {"agree": 2, "disagree": 0, "too_close_to_tell": 1}, "mean_difference": 22.7, "mean_absolute_difference_as_percent_of_the_mean_size": 11.3, "mean_absolute_difference_in_changes_between_members_as_percent_of_their_mean_size": 72.7}}}]}